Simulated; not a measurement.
{"formula": "La3NSe3", "space_group": "Pnma", "property": "Bader charges", "method": {"name": "r²SCAN+rVV10, with Bader's analysis of the density", "program": "our DFT code", "known_error": "In our tests on over 100 crystals, our DFT code's and VASP's mean charges of an element differed by 0.01 e in the median, and by about 0.3 e at most, in perchlorates, where our DFT code's match a calculation with all the electrons."}, "notes": ["Sites are numbered by element in the order of the structure's list, and are given only where an element's atoms differ by 0.05 e or more.", "A Bader charge is not an oxidation state: in a salt it's usually smaller, and in an alloy it also counts how the atoms share the space.", "Our own script averages the atoms' charges, and gives any maximum of the density on a bond between two like atoms of a non-metal or metalloid to those atoms.", "The remaining notes are on the crystal's structure and ground state.", "The gap in r²SCAN+rVV10 is typically 20 to 30% too narrow, by our tests."], "caution": "The crystal's structure or ground state is in some doubt; see the notes after the results.", "structure": {"cell": {"a": 12.778, "b": 4.253, "c": 13.566}, "sites": [["La", "4c", 0.0322, 0.25, 0.1553], ["La", "4c", 0.0866, 0.25, 0.6288], ["La", "4c", 0.2204, 0.25, 0.8686], ["N", "4c", 0.0531, 0.25, 0.7966], ["Se", "4c", 0.0808, 0.25, 0.3924], ["Se", "4c", 0.2676, 0.25, 0.2001], ["Se", "4c", 0.3621, 0.25, 0.5039]], "relaxed_in": "r²SCAN+rVV10", "starting_structure": "a guess, made by putting other elements into another crystal's structure, and relaxing or resizing it with learned potentials"}, "values": {"mean_charges_e": {"La": 1.85, "N": -1.68, "Se": -1.29}, "charges_of_unlike_sites_e": {"La1": 1.89, "La2": 1.82, "La3": 1.83, "Se1": -1.33, "Se2": -1.26, "Se3": -1.27}, "mean_basin_volumes_Å3": {"La": 21.8, "N": 16.7, "Se": 34.0}}, "ground_state": {"method": "r²SCAN+rVV10", "program": "our DFT code", "energy_above_hull_meV_per_atom": 0, "magnetic_order": "none"}, "notes_on_the_results": {"notes": ["The remaining notes are on the crystal's structure and ground state.", "Learned potentials relaxed some other structures of this formula and put them higher, and DFT didn't calculate them, so one may still be lower."]}, "run_times": {"this_property": ["Our DFT code, r²SCAN+rVV10 single point with Bader charges (28 atoms, 48 k-points): 37 s on 16 vCPUs (AMD EPYC)."]}}